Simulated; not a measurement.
{"formula": "TaNbSe4", "space_group": "P-6m2", "property": "effective masses", "method": {"name": "r²SCAN+rVV10 without spin–orbit coupling or phonons, as the bare bands' conductivity masses, averaged over each edge's carriers at 300 K", "program": "The DFT code and BoltzTraP2 26.3.1", "known_error": "We have no test on magnets, whose masses depend strongly on the functional."}, "notes": ["A carrier's mass is the harmonic mean over directions.", "The distance to the next band is the least at one k-point, among the states within 0.1 eV of the edge.", "The masses are averaged over magnetic domains.", "The moments are held in their order, which a real crystal may have lost at 300 K. Another order, even of nearly the same energy, can halve or double a heavy mass.", "The magnetic cell is 4 times as large as the crystal's primitive cell. That folds the bands, so the next band can be the same one, brought from another wavevector.", "The remaining notes are on the crystal's structure and ground state.", "r²SCAN+rVV10 can choose the wrong magnetic order, or give one to a crystal that really has none."], "caution": "Some of these results are doubtful; see the notes after them.", "structure": {"cell": {"a": 3.461, "c": 12.892}, "sites": [["Ta", "1a", 0, 0, 0], ["Nb", "1b", 0, 0, 0.5], ["Se", "2h", "1/3", "2/3", 0.129], ["Se", "2i", "2/3", "1/3", 0.3704]], "relaxed_in": "r²SCAN+rVV10", "starting_structure": "a guess, made by putting other elements into another crystal's structure, and relaxing or resizing it with learned potentials"}, "values": {"electron_mass_mₑ": 2.3, "electron_masses_by_direction_mₑ": {"in the ab plane": 1.7, "along c": 8.9}, "electron_density_of_states_mass_mₑ": 3.5, "effective_density_of_conduction_states_at_300_K_per_cm3": 1.6e+20, "distance_to_the_next_conduction_band_of_its_spin_eV": 0.06, "hole_mass_mₑ": 1.8, "hole_masses_by_direction_mₑ": {"in the ab plane": 1.3, "along c": 13}, "hole_density_of_states_mass_mₑ": 3.5, "effective_density_of_valence_states_at_300_K_per_cm3": 1.7e+20, "distance_to_the_next_valence_band_of_its_spin_eV": 0.09}, "ground_state": {"method": "r²SCAN+rVV10", "program": "dft", "energy_above_hull_meV_per_atom": 0, "magnetic_order": "antiferromagnetic"}, "notes_on_the_results": {"notes": ["Spin–orbit coupling, which is left out, takes much of r²SCAN+rVV10's gap, so the real masses may be far from these, and even several times lighter.", "The gap of these bands, 0.10 eV, is well under HSE06's, 0.43, but HSE06 can overstate the gaps of such compounds, so either may be the nearer.", "The real crystal may be a metal, without these band edges.", "The remaining notes are on the crystal's structure and ground state.", "In its magnetic order, a distortion shifts atoms by up to 0.01 Å, which is averaged out in the structure that is given.", "Calculated moments can open a gap as narrow as this crystal's in one that is really a metal, as r²SCAN's do in TaSe₂, though a real gap may also be wider."]}, "run_times": {"this_property": ["r²SCAN+rVV10 single point with band energies, 7 runs (24 atoms, 192 k-points, spin-polarised): from 1.9 min (bands at 2 k-points) to 9.1 min (bands at 320 k-points) on 16 vCPUs (AMD EPYC), summing to 42 min.", "BoltzTraP2, band interpolation and Boltzmann transport (24 atoms, 18 bands, 719 irreducible k-points): 40 s on 4 vCPUs (AMD EPYC).", "Together these used 11 vCPU-hours."]}}